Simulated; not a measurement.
{"series": "Core-level shifts of the host's atoms around an interstitial guest next to an interstitial H in β-Si₃N₄", "what_changes": "the guest and the charge, and with them at times the shape or the kind of site", "about": "These values are gathered from the members' own records, and the series may have further members that aren't given here. A pair of members is compared in the methods that have both. The methods disagree on it if two put it in opposite orders, each by more than any stated margin, and it's otherwise too close to tell if one is within that margin. Signs are counted likewise. A percentage is null where the mean size is within the margin. Agreement between methods doesn't show that they're right.", "quantities": [{"quantity": "the N 1s shift of any N that is bonded to H, or else of the defect's own N, or else of the one whose bonds it changes most, or if our count of bonds finds none, of the one within 5.5 Å that has the largest initial-state shift, against its own site in the perfect crystal (or, if it's on none, the mean of the sites), in eV", "methods_and_checks": ["Each is a ΔSCF shift in VASP, with a whole core hole, on r²SCAN's structure in a cell of 168 sites, and is positive for a higher binding energy. A small v is a vacancy. This method missed its lab check: r²SCAN's shifts of hosts' atoms were a mean 56% off those measured for the same bonds at surfaces, at interfaces and in films, mostly too large at charged defects and too small at neutral ones, and its shifts of guests were 89% off. That of Si–H in silicon had the wrong sign, and no metal's line was checked."], "members": [{"member": "H_i–H_i(0)", "note": "The N is on or near a site of its own, 2.5 Å from the nearest part of the defect, and has 3 Si at 1.73 to 1.74 Å. It was chosen for its initial-state shift.", "r²SCAN": -0.08, "HSE06": -0.07, "PBEsol": -0.07}, {"member": "H_i–O_i(+1)", "note": "The N is on or near a site of its own, 1.5 Å from the nearest part of the defect, and has 1 O at 1.49 Å and 3 Si at 1.88 to 1.89 Å. With the hole the lowest empty level lies only 0.14 eV in PBEsol above the highest filled one, at this k-point. So some charge may have fallen towards that hole, or another final state may lie close by, and this shift is less sure.", "r²SCAN": 3.8, "HSE06": 3.93, "PBEsol": 3.64}], "agreement": {"margin": 0.1, "all methods": {"on_each_member's_sign": {"agree": 1, "disagree": 0, "too_close_to_tell": 1}, "on_each_pair's_order": {"agree": 1, "disagree": 0}}, "HSE06 against r²SCAN": {"on_each_member's_sign": {"agree": 1, "disagree": 0, "too_close_to_tell": 1}, "on_each_pair's_order": {"agree": 1, "disagree": 0}, "mean_difference": 0.07, "mean_absolute_difference_as_percent_of_the_mean_size": 3.6, "mean_absolute_difference_in_changes_between_members_as_percent_of_their_mean_size": 3.1}, "PBEsol against r²SCAN": {"on_each_member's_sign": {"agree": 1, "disagree": 0, "too_close_to_tell": 1}, "on_each_pair's_order": {"agree": 1, "disagree": 0}, "mean_difference": -0.075, "mean_absolute_difference_as_percent_of_the_mean_size": 4.4, "mean_absolute_difference_in_changes_between_members_as_percent_of_their_mean_size": 4.4}}}, {"quantity": "the Si 2p shift of the defect's own Si, or else of the one whose bonds it changes most, or if our count of bonds finds none, of the one within 5.5 Å that has the largest initial-state shift, against its own site in the perfect crystal (or, if it's on none, the mean of the sites), in eV", "methods_and_checks": ["Each is a ΔSCF shift in VASP, with a whole core hole, on r²SCAN's structure in a cell of 168 sites, and is positive for a higher binding energy. A small v is a vacancy. This method missed its lab check: r²SCAN's shifts of hosts' atoms were a mean 56% off those measured for the same bonds at surfaces, at interfaces and in films, mostly too large at charged defects and too small at neutral ones, and its shifts of guests were 89% off. That of Si–H in silicon had the wrong sign, and no metal's line was checked. In our tests on a few gas molecules, the frozen core of this PAW file for Si made Si 2p shifts about 10% larger than all-electron ΔSCF's in PySCF with bonds to F or Cl, and about 20% with bonds to O."], "members": [{"member": "H_i–H_i(0)", "note": "The Si is on or near a site of its own, 3.7 Å from the nearest part of the defect, and has 4 N at 1.73 to 1.74 Å. It was chosen for its initial-state shift.", "r²SCAN": 0.02, "HSE06": 0.02, "PBEsol": 0.02}, {"member": "H_i–O_i(+1)", "note": "The Si is on or near a site of its own, 2.4 Å from the nearest part of the defect, and has 4 N at 1.69 to 1.89 Å. It was chosen for its initial-state shift.", "r²SCAN": 1.03, "HSE06": 1.07, "PBEsol": 0.98}], "agreement": {"margin": 0.1, "all methods": {"on_each_member's_sign": {"agree": 1, "disagree": 0, "too_close_to_tell": 1}, "on_each_pair's_order": {"agree": 1, "disagree": 0}}, "HSE06 against r²SCAN": {"on_each_member's_sign": {"agree": 1, "disagree": 0, "too_close_to_tell": 1}, "on_each_pair's_order": {"agree": 1, "disagree": 0}, "mean_difference": 0.02, "mean_absolute_difference_as_percent_of_the_mean_size": 3.8, "mean_absolute_difference_in_changes_between_members_as_percent_of_their_mean_size": 4.0}, "PBEsol against r²SCAN": {"on_each_member's_sign": {"agree": 1, "disagree": 0, "too_close_to_tell": 1}, "on_each_pair's_order": {"agree": 1, "disagree": 0}, "mean_difference": -0.025, "mean_absolute_difference_as_percent_of_the_mean_size": 4.8, "mean_absolute_difference_in_changes_between_members_as_percent_of_their_mean_size": 5.0}}}]}